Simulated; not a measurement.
{"series": "Ordered monolayers: R = octadecyl; bare Co(0001); 3.81 molecules per nm²", "what_changes": "the head", "about": "These values are gathered from the members' own records, and the series may have further members that aren't given here. A pair of members is compared in the methods that have both. The methods disagree on it if two put it in opposite orders, each by more than any stated margin, and it's otherwise too close to tell if one is within that margin. Signs are counted likewise. A percentage is null where the mean size is within the margin. Agreement between methods doesn't show that they're right.", "quantities": [{"quantity": "the energy of the equation, per molecule, in eV", "methods_and_checks": ["Plane-wave PAW DFT in VASP 6.6.1, at 0 K with no vibrations. rev-vdW-DF2 relaxed the structures, and r²SCAN+rVV10, optB88-vdW and BEEF-vdW are single points on those. These calculations missed our marks against measured monolayers, as their changes of work function are off by 69 to 87%, mostly too negative, and their energies are unchecked. A second, harder search of 55 random layers found a packing over 0.1 eV lower for 3 of them, by up to 0.3 eV (16%). It moved their changes of work function, which depend strongly on the packing, by about 0.14 eV (12%) on average, and by up to 1.6 eV."], "members": [{"member": "R–COOH → RCOO* + ½ H₂", "rev-vdW-DF2": -2.48, "r²SCAN+rVV10": -2.54, "optB88-vdW": -3.18, "BEEF-vdW": -2.03}, {"member": "R–C≡CH → RCC* + ½ H₂", "rev-vdW-DF2": -3.5, "r²SCAN+rVV10": -3.42, "optB88-vdW": -3.9, "BEEF-vdW": -2.53}, {"member": "R–NH₂ → RNH₂*", "rev-vdW-DF2": -2.21, "r²SCAN+rVV10": -2.37, "optB88-vdW": -2.84, "BEEF-vdW": -1.18}, {"member": "R–OH → RO* + ½ H₂", "rev-vdW-DF2": -2.29, "r²SCAN+rVV10": -2.48, "optB88-vdW": -2.91, "BEEF-vdW": -1.76}, {"member": "R–PO(OH)₂ → RPO₃* + H₂", "rev-vdW-DF2": -2.32, "r²SCAN+rVV10": -2.39, "optB88-vdW": -3.04, "BEEF-vdW": -1.68}, {"member": "R–PO(OH)₂ → RPO₃H* + ½ H₂", "rev-vdW-DF2": -3.04, "r²SCAN+rVV10": -3.31, "optB88-vdW": -3.79, "BEEF-vdW": -1.91}, {"member": "R–SH → RS* + ½ H₂", "rev-vdW-DF2": -3.17, "r²SCAN+rVV10": -3.21, "optB88-vdW": -3.7, "BEEF-vdW": -2.31}, {"member": "R–SO₃H → RSO₃* + ½ H₂", "rev-vdW-DF2": -2.61, "r²SCAN+rVV10": -2.84, "optB88-vdW": -3.39, "BEEF-vdW": -1.7}], "agreement": {"margin": 0.1, "all methods": {"on_each_member's_sign": {"agree": 8, "disagree": 0}, "on_each_pair's_order": {"agree": 19, "disagree": 2, "too_close_to_tell": 7}}, "r²SCAN+rVV10 against rev-vdW-DF2": {"on_each_member's_sign": {"agree": 8, "disagree": 0}, "on_each_pair's_order": {"agree": 23, "disagree": 0, "too_close_to_tell": 5}, "mean_difference": -0.118, "mean_absolute_difference_as_percent_of_the_mean_size": 5.1, "mean_absolute_difference_in_changes_between_members_as_percent_of_their_mean_size": 24.7}, "optB88-vdW against rev-vdW-DF2": {"on_each_member's_sign": {"agree": 8, "disagree": 0}, "on_each_pair's_order": {"agree": 25, "disagree": 0, "too_close_to_tell": 3}, "mean_difference": -0.641, "mean_absolute_difference_as_percent_of_the_mean_size": 23.7, "mean_absolute_difference_in_changes_between_members_as_percent_of_their_mean_size": 26.3}, "BEEF-vdW against rev-vdW-DF2": {"on_each_member's_sign": {"agree": 8, "disagree": 0}, "on_each_pair's_order": {"agree": 22, "disagree": 2, "too_close_to_tell": 4}, "mean_difference": 0.815, "mean_absolute_difference_as_percent_of_the_mean_size": 30.2, "mean_absolute_difference_in_changes_between_members_as_percent_of_their_mean_size": 52.8}}}, {"quantity": "the change of work function, in eV", "methods_and_checks": ["Plane-wave PAW DFT in VASP 6.6.1, at 0 K with no vibrations. rev-vdW-DF2 relaxed the structures, and r²SCAN+rVV10, optB88-vdW and BEEF-vdW are single points on those. These calculations missed our marks against measured monolayers, as their changes of work function are off by 69 to 87%, mostly too negative, and their energies are unchecked. A second, harder search of 55 random layers found a packing over 0.1 eV lower for 3 of them, by up to 0.3 eV (16%). It moved their changes of work function, which depend strongly on the packing, by about 0.14 eV (12%) on average, and by up to 1.6 eV."], "members": [{"member": "R–COOH → RCOO* + ½ H₂", "rev-vdW-DF2": -1.41, "r²SCAN+rVV10": -1.48, "optB88-vdW": -1.36, "BEEF-vdW": -1.25}, {"member": "R–C≡CH → RCC* + ½ H₂", "rev-vdW-DF2": -1.24, "r²SCAN+rVV10": -1.3, "optB88-vdW": -1.2, "BEEF-vdW": -1.06}, {"member": "R–NH₂ → RNH₂*", "rev-vdW-DF2": -2.58, "r²SCAN+rVV10": -2.66, "optB88-vdW": -2.57, "BEEF-vdW": -2.51}, {"member": "R–OH → RO* + ½ H₂", "rev-vdW-DF2": -1.86, "r²SCAN+rVV10": -1.89, "optB88-vdW": -1.81, "BEEF-vdW": -1.71}, {"member": "R–PO(OH)₂ → RPO₃* + H₂", "rev-vdW-DF2": -0.83, "r²SCAN+rVV10": -0.8, "optB88-vdW": -0.77, "BEEF-vdW": -0.58}, {"member": "R–PO(OH)₂ → RPO₃H* + ½ H₂", "rev-vdW-DF2": -1.5, "r²SCAN+rVV10": -1.58, "optB88-vdW": -1.45, "BEEF-vdW": -1.34}, {"member": "R–SH → RS* + ½ H₂", "rev-vdW-DF2": -1.78, "r²SCAN+rVV10": -1.86, "optB88-vdW": -1.75, "BEEF-vdW": -1.61}, {"member": "R–SO₃H → RSO₃* + ½ H₂", "rev-vdW-DF2": -0.53, "r²SCAN+rVV10": -0.58, "optB88-vdW": -0.47, "BEEF-vdW": -0.35}], "agreement": {"margin": 0.3, "all methods": {"on_each_member's_sign": {"agree": 8, "disagree": 0}, "on_each_pair's_order": {"agree": 22, "disagree": 0, "too_close_to_tell": 6}}, "r²SCAN+rVV10 against rev-vdW-DF2": {"on_each_member's_sign": {"agree": 8, "disagree": 0}, "on_each_pair's_order": {"agree": 22, "disagree": 0, "too_close_to_tell": 6}, "mean_difference": -0.0525, "mean_absolute_difference_as_percent_of_the_mean_size": 4.1, "mean_absolute_difference_in_changes_between_members_as_percent_of_their_mean_size": 5.3}, "optB88-vdW against rev-vdW-DF2": {"on_each_member's_sign": {"agree": 8, "disagree": 0}, "on_each_pair's_order": {"agree": 22, "disagree": 0, "too_close_to_tell": 6}, "mean_difference": 0.0438, "mean_absolute_difference_as_percent_of_the_mean_size": 3.0, "mean_absolute_difference_in_changes_between_members_as_percent_of_their_mean_size": 2.5}, "BEEF-vdW against rev-vdW-DF2": {"on_each_member's_sign": {"agree": 8, "disagree": 0}, "on_each_pair's_order": {"agree": 22, "disagree": 0, "too_close_to_tell": 6}, "mean_difference": 0.165, "mean_absolute_difference_as_percent_of_the_mean_size": 11.3, "mean_absolute_difference_in_changes_between_members_as_percent_of_their_mean_size": 7.0}}}]}